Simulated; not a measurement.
{"series": "Paramagnetic pairs with Y on a site of Ge in quartz-type GeO₂, at the charge +1", "what_changes": "its partner (a small v is a vacancy)", "about": "These values are gathered from the members' own records, and the series may have further members that aren't given here. A pair of members is compared in the methods that have both. The methods disagree on it if two put it in opposite orders, each by more than any stated margin, and it's otherwise too close to tell if one is within that margin. Signs are counted likewise. A percentage is null where the mean size is within the margin. Agreement between methods doesn't show that they're right.", "quantities": [{"quantity": "the principal hyperfine coupling of ⁷³Ge, for the shell and along the axis where it's largest in HSE06, in MHz", "methods_and_checks": ["These are calculated by DFT in VASP, in HSE06, a dielectric-dependent PBE0, r²SCAN and PBEsol, all at HSE06's static structure, with no spin–orbit coupling. Even in the hybrids, a small isotropic part can be off by tens of per cent or more for that reason, as each record's tests on radicals show. Each cell has one k-point. For the same spin density a coupling goes as 1/S. Against measured couplings, HSE06's median error in size was 7% for nuclei other than transition-metal guests' own, which passed our check, and 39% for those, which missed it: d³ and d⁵ ions were too small, and the d⁷ and d⁸ ions of Co, Ni and Cu too large."], "members": [{"member": "F_O, S = 1/2", "HSE06": 22.6, "DD-PBE0": 23.3, "r²SCAN": 22.6, "PBEsol": 21.4}, {"member": "H_i, S = 1/2", "note": "perhaps not the lowest state", "HSE06": 25.6, "DD-PBE0": 26.4, "r²SCAN": 25.7, "PBEsol": 24.8}, {"member": "N_O, S = 1/2", "note": "perhaps not the lowest state", "HSE06": 20.1, "DD-PBE0": 21.3, "r²SCAN": 21.6, "PBEsol": 19.1}, {"member": "P_Ge, S = 1/2", "note": "perhaps not the lowest state", "HSE06": 20.9, "DD-PBE0": 21.4, "r²SCAN": 20.8, "PBEsol": 19.3}], "agreement": {"margin": 1.0, "all methods": {"on_each_member's_sign": {"agree": 4, "disagree": 0}, "on_each_pair's_order": {"agree": 4, "disagree": 0, "too_close_to_tell": 2}}, "DD-PBE0 against HSE06": {"on_each_member's_sign": {"agree": 4, "disagree": 0}, "on_each_pair's_order": {"agree": 5, "disagree": 0, "too_close_to_tell": 1}, "mean_difference": 0.8, "mean_absolute_difference_as_percent_of_the_mean_size": 3.6, "mean_absolute_difference_in_changes_between_members_as_percent_of_their_mean_size": 12.1}, "r²SCAN against HSE06": {"on_each_member's_sign": {"agree": 4, "disagree": 0}, "on_each_pair's_order": {"agree": 4, "disagree": 0, "too_close_to_tell": 2}, "mean_difference": 0.375, "mean_absolute_difference_as_percent_of_the_mean_size": 1.9, "mean_absolute_difference_in_changes_between_members_as_percent_of_their_mean_size": 26.9}, "PBEsol against HSE06": {"on_each_member's_sign": {"agree": 4, "disagree": 0}, "on_each_pair's_order": {"agree": 5, "disagree": 0, "too_close_to_tell": 1}, "mean_difference": -1.15, "mean_absolute_difference_as_percent_of_the_mean_size": 5.2, "mean_absolute_difference_in_changes_between_members_as_percent_of_their_mean_size": 14.3}}}, {"quantity": "the principal hyperfine coupling of ¹⁷O, for the shell and along the axis where it's largest in HSE06, in MHz", "methods_and_checks": ["These are calculated by DFT in VASP, in HSE06, a dielectric-dependent PBE0, r²SCAN and PBEsol, all at HSE06's static structure, with no spin–orbit coupling. Even in the hybrids, a small isotropic part can be off by tens of per cent or more for that reason, as each record's tests on radicals show. Each cell has one k-point. For the same spin density a coupling goes as 1/S. Against measured couplings, HSE06's median error in size was 7% for nuclei other than transition-metal guests' own, which passed our check, and 39% for those, which missed it: d³ and d⁵ ions were too small, and the d⁷ and d⁸ ions of Co, Ni and Cu too large."], "members": [{"member": "F_O, S = 1/2", "HSE06": -317.0, "DD-PBE0": -328.0, "r²SCAN": -360.0, "PBEsol": -247.0}, {"member": "H_i, S = 1/2", "note": "perhaps not the lowest state", "HSE06": -313.0, "DD-PBE0": -322.0, "r²SCAN": -362.0, "PBEsol": -252.0}, {"member": "N_O, S = 1/2", "note": "perhaps not the lowest state", "HSE06": -129.0, "DD-PBE0": -133.0, "r²SCAN": -141.0, "PBEsol": -113.0}, {"member": "P_Ge, S = 1/2", "note": "perhaps not the lowest state", "HSE06": -317.0, "DD-PBE0": -329.0, "r²SCAN": -354.0, "PBEsol": -237.0}], "agreement": {"margin": 1.0, "all methods": {"on_each_member's_sign": {"agree": 4, "disagree": 0}, "on_each_pair's_order": {"agree": 3, "disagree": 2, "too_close_to_tell": 1}}, "DD-PBE0 against HSE06": {"on_each_member's_sign": {"agree": 4, "disagree": 0}, "on_each_pair's_order": {"agree": 5, "disagree": 0, "too_close_to_tell": 1}, "mean_difference": -9.0, "mean_absolute_difference_as_percent_of_the_mean_size": 3.3, "mean_absolute_difference_in_changes_between_members_as_percent_of_their_mean_size": 4.6}, "r²SCAN against HSE06": {"on_each_member's_sign": {"agree": 4, "disagree": 0}, "on_each_pair's_order": {"agree": 3, "disagree": 2, "too_close_to_tell": 1}, "mean_difference": -35.2, "mean_absolute_difference_as_percent_of_the_mean_size": 13.1, "mean_absolute_difference_in_changes_between_members_as_percent_of_their_mean_size": 20.6}, "PBEsol against HSE06": {"on_each_member's_sign": {"agree": 4, "disagree": 0}, "on_each_pair's_order": {"agree": 3, "disagree": 2, "too_close_to_tell": 1}, "mean_difference": 56.8, "mean_absolute_difference_as_percent_of_the_mean_size": 21.1, "mean_absolute_difference_in_changes_between_members_as_percent_of_their_mean_size": 35.4}}}]}